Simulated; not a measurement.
{"property": "how strain changes a point defect's energies", "host": "zinc-blende ZnTe", "formula": "ZnTe", "defect": "Co on a site of Zn", "symbol": "Co_Zn", "method": "Plane-wave PAW DFT, in a supercell of 256 sites with one k-point away from Γ, Gaussian smearing of 0.01 eV and no symmetry, at 0 K and without vibrations, dispersion or spin–orbit coupling. Each charge starts from its own lowest site, structure and spin, which a search of many sites, rebonded shapes and random moves had found in r²SCAN and HSE06, without strain. HSE06 relaxed the atoms to 0.005 eV/Å without strain, and to 0.01 at each strain of the series. DD-r²SCAN and r²SCAN each moved the atoms again, without strain. Each method has its own lattice and elastic constants, and its cutoff's middle is 390 eV in HSE06, 570 eV in DD-r²SCAN and 570 eV in r²SCAN. DD-r²SCAN is a dielectric-dependent global hybrid on r²SCAN, whose 12.7% of exact exchange is the inverse of r²SCAN's optical permittivity. G₀W₀ gives only the slope of the host's gap, on r²SCAN's orbitals and lattice and among 6×6×6 k-points. Each relaxed cell was searched for lower electronic states, with an open shell's net spin held. A strained one starts from the unstrained structure and magnetic order, so another form may come lower under strain. Dipoles come from the stress less the perfect supercell's, averaged over the defect's own symmetry. Charged formation energies have Kumagai and Oba's correction, with r²SCAN's static permittivity and its slope in the strain. Their dipoles take the band edge's own slope, in place of the program's estimated offset.", "known_error": "Against measurements, and as a share of their mean size, HSE06 missed the volumes of 12 dopants in Si, Ge, GaAs and diamond by 20% on average, the pressure shifts of 16 levels in Si, Ge, GaAs and InP by 19%, and the traceless dipoles of 6 defects in Si and diamond by 26%, with every clear sign right. Most of those levels' shifts are largely the band's own. No other host was checked, and so no oxide or nitride.", "definitions": "Strain and stress are positive in tension. The conventional cell's a lies along x and its b in the plane of x and y, and tensors are listed as xx, yy, zz, yz, xz and xy. The elastic dipole is minus the formation energy's slope in the strain, with the atoms' chemical potentials fixed. The relaxation volume is that energy's slope in the pressure, where 1 Å³ is 6.24 meV/GPa. It's the crystal's change of volume at a fixed number of sites. An atom's listed neighbours are only its nearest, and may leave out bonds that are over about a tenth longer. A charged defect's values depend on where its electrons go, and have the Fermi level tied to the valence band's top unless they name the conduction band. Where a strain splits either edge, dipoles and slopes take its mean, while the series takes the highest valence state and the lowest conduction one. Under biaxial strain the crystal is a film on the named plane with a free face, and under uniaxial stress a bar along the named direction with free sides, both by linear elasticity. Slopes are for the printed orientation under each equivalent plane or direction. The series takes at each sign the one that lowers the energy most, as if the defect could turn. Each charge is oriented and turned by itself, so the difference of two charges' printed slopes needn't be a level's.", "notes": [], "host_crystal": {"space_group": "F-43m", "a_b_c_Å": {"HSE06": [6.146, 6.146, 6.146], "DD-r²SCAN": [6.111, 6.111, 6.111], "r²SCAN": [6.114, 6.114, 6.114]}, "volume_per_atom_Å3": {"HSE06": 29.02, "DD-r²SCAN": 28.53, "r²SCAN": 28.57}, "bulk_modulus_GPa": {"HSE06": 48, "DD-r²SCAN": 51, "r²SCAN": 50}, "elastic_constants_in_HSE06_GPa": {"C11": 69, "C12": 37, "C44": 32}, "band_gap_eV": {"HSE06": 2.16, "DD-r²SCAN": 2.5, "r²SCAN": 1.8}, "gap_under_pressure_meV_per_GPa": {"HSE06": 109.3, "DD-r²SCAN": 105.5, "r²SCAN": 100.9, "G₀W₀": 112.7}, "dipole_to_add_per_unit_charge_for_the_conduction_band_in_HSE06_eV": [5.2, 5.2, 5.2, 0.0, 0.0, 0.0]}, "states": [{"charge": 0, "net_spin_μB": 3, "structure_in_HSE06": {"point_group_within_0.04_Å": "-43m", "in_words": "One Co has 4 Te at 2.64 Å, and lies on a site of Zn, which in the perfect crystal has 4 neighbours at a mean 2.66 Å. The largest moments, in μB, are 2.61 on Co.", "nearest_atoms_Å": ["Co 0.00 0.00 0.00", "Te -1.53 -1.53 -1.52", "Te 1.53 1.52 -1.53", "Te 1.52 -1.53 1.53", "Te -1.52 1.53 1.53"]}, "Bader_charges_and_volumes_in_HSE06": "Co +0.72 e and 16.7 Å³; the perfect host's Te -0.64 e and 41.0 Å³; the perfect host's Zn +0.64 e and 17.0 Å³", "elastic_dipole_eV": {"HSE06": [-0.4, -0.4, -0.4, 0.0, 0.0, 0.0], "DD-r²SCAN": [-0.5, -0.5, -0.5, 0.0, 0.0, 0.0], "r²SCAN": [-1.2, -1.2, -1.2, 0.0, 0.0, 0.0]}, "relaxation_volume_Å3": {"HSE06": -1.5, "DD-r²SCAN": -1.6, "r²SCAN": -3.8}, "slopes_of_the_formation_energy": {"meV_per_%_of_biaxial_strain": {"(0 0 1), (0 1 0), (1 0 0)": {"HSE06": 4, "DD-r²SCAN": 5, "r²SCAN": 11}}, "meV_per_%_of_strain_under_uniaxial_stress": {"[1 1 0], [1 -1 0], [1 0 -1], [0 1 1], [0 1 -1], [1 0 1]": {"HSE06": 2, "DD-r²SCAN": 2, "r²SCAN": 5}}}}, {"charge": -1, "net_spin_μB": 2, "structure_in_HSE06": {"point_group_within_0.04_Å": "3m", "in_words": "One Co has 4 Te at 2.60 to 2.63 Å, and lies on a site of Zn, which in the perfect crystal has 4 neighbours at a mean 2.66 Å. The largest moments, in μB, are 1.92 on Co.", "nearest_atoms_Å": ["Co 0.00 0.00 0.00", "Te 1.50 1.50 -1.50", "Te -1.58 -1.57 -1.40", "Te 1.40 -1.57 1.58", "Te -1.57 1.40 1.57"]}, "Bader_charges_and_volumes_in_HSE06": "Co +0.35 e and 18.0 Å³", "elastic_dipole_eV": {"HSE06": [-1.9, -1.9, -1.9, -0.5, -0.5, 0.5], "DD-r²SCAN": [-2.0, -2.0, -2.0, -0.5, -0.5, 0.5], "r²SCAN": [-2.4, -2.4, -2.4, -0.6, -0.6, 0.6]}, "relaxation_volume_Å3": {"HSE06": -6.4, "DD-r²SCAN": -6.4, "r²SCAN": -7.6}, "relaxation_volume_with_the_Fermi_level_at_the_conduction_band_Å3": {"HSE06": -23.9, "DD-r²SCAN": -23.3, "r²SCAN": -23.8}, "slopes_of_the_formation_energy": {"meV_per_%_of_biaxial_strain": {"(0 0 1), (0 1 0), (1 0 0)": {"HSE06": 18, "DD-r²SCAN": 18, "r²SCAN": 22}}, "meV_per_%_of_strain_under_uniaxial_stress": {"[1 1 0], [1 0 -1], [0 1 -1]": {"HSE06": 3, "DD-r²SCAN": 4, "r²SCAN": 5}, "[1 -1 0], [0 1 1], [1 0 1]": {"HSE06": 14, "DD-r²SCAN": 14, "r²SCAN": 17}}}}], "levels": [{"transition": "(0/-1)", "above_the_valence_band_eV": {"HSE06": 1.63, "DD-r²SCAN": 1.64, "r²SCAN": 1.2}, "growth_of_its_distance_from_the_valence_band_meV_per_GPa": {"HSE06": -31, "DD-r²SCAN": -30, "r²SCAN": -24}, "growth_of_its_distance_from_the_conduction_band_meV_per_GPa": {"HSE06": 140, "DD-r²SCAN": 135, "r²SCAN": 125}}], "agreement_of_the_methods": "Each of the defect's volumes and slopes has 3 methods. Of the 8 that aren't close to zero, they agree on every sign, and their range is a median 18% of the largest size. They agree on the order of the charges' volumes.", "series_in_HSE06": {"hydrostatic_pressure": {"volume_change_%": [-1.5, 0.0, 1.5], "pressure_GPa": [0.74, 0.0, -0.69], "band_gap_eV": [2.234, 2.156, 2.078], "charge_0": {"change_in_formation_energy_meV": [-7, 0, 6], "mean_distance_from_Co_to_its_4_nearest_Te_Å": [2.629, 2.643, 2.656]}, "charge_-1": {"change_in_formation_energy_meV": [-30, 0, 27], "mean_distance_from_Co_to_its_4_nearest_Te_Å": [2.606, 2.621, 2.636]}, "(0/-1)_above_the_valence_band_eV": [1.609, 1.632, 1.653]}, "biaxial_strain_on_(0 0 1)_unless_another_is_named": {"strain_%": [-2.0, -1.0, 0.0, 1.0, 2.0], "stress_GPa": [-1.41, -0.68, 0.0, 0.64, 1.24], "volume_change_per_unit_strain": 0.93, "band_gap_eV": [2.187, 2.174, 2.156, 2.055, 1.957], "rise_of_the_valence_top_beyond_its_mean_slope_meV": [60, 29, 0, 51, 98], "what_spin–orbit_coupling_would_add_to_that_rise_meV": [3, 2, 0, -24, -44], "charge_0": {"change_in_formation_energy_meV": [-10, -5, 0, 4, 6], "mean_distance_from_Co_to_its_4_nearest_Te_Å": [2.626, 2.635, 2.643, 2.651, 2.661]}, "charge_-1": {"change_in_formation_energy_meV": [-102, -48, 0, -36, -74], "mean_distance_from_Co_to_its_4_nearest_Te_Å": [2.603, 2.612, 2.621, 2.63, 2.638]}, "(0/-1)_above_the_valence_band_eV": [1.54, 1.589, 1.632, 1.592, 1.551]}, "uniaxial_stress_along_[1 1 0]_unless_another_is_named": {"strain_%": [-1.0, 0.0, 1.0], "stress_GPa": [-0.66, 0.0, 0.64], "volume_change_per_unit_strain": 0.46, "band_gap_eV": [2.129, 2.156, 2.106], "rise_of_the_valence_top_beyond_its_mean_slope_meV": [48, 0, 25], "what_spin–orbit_coupling_would_add_to_that_rise_meV": [-22, 0, -2], "charge_0": {"change_in_formation_energy_meV": [-2, 0, 2], "mean_distance_from_Co_to_its_4_nearest_Te_Å": [2.639, 2.643, 2.647]}, "charge_-1": {"direction": ["[1 -1 0]", null, "[1 1 0]"], "change_in_formation_energy_meV": [-62, 0, -24], "mean_distance_from_Co_to_its_4_nearest_Te_Å": [2.616, 2.621, 2.625]}, "(0/-1)_above_the_valence_band_eV": [1.572, 1.632, 1.607]}}, "run_times": ["HSE06 relaxation and search for lower states of the perfect supercell, in the DFT code (256 atoms): 110 s on one H100.", "HSE06 relaxation and search for lower states, in the DFT code, 2 runs (256 atoms): 154 to 280 s each on one H100.", "HSE06 relaxations and searches for lower states under strain of the perfect supercell, in the DFT code, 4 runs (256 atoms): 214 to 430 s each on one H100.", "HSE06 relaxations and searches for lower states under strain, in the DFT code, 2 runs (256 atoms): 949 to 2,231 s each on one H100.", "DD-r²SCAN relaxation and search for lower states of the perfect supercell, in the DFT code (256 atoms): 215 s on one H200.", "DD-r²SCAN relaxation and search for lower states, in the DFT code, 2 runs (256 atoms): 255 to 521 s each on one H100.", "r²SCAN relaxation and search for lower states of the perfect supercell, in the DFT code (256 atoms): 479 s on 32 vCPUs (AMD EPYC).", "r²SCAN relaxation and search for lower states, in the DFT code, 2 runs (256 atoms): 1,363 to 4,218 s each on 32 vCPUs (AMD EPYC 9755, Intel Xeon 6975P-C)."]}